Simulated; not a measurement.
{"material": "P-4m2 InGaAs₂(100) [zincblende (110)] on P6₃/mmc BN(0001)", "family": "junctions of semiconductors and insulators", "design": {"substrate": "BN", "film": "InGaAs2", "fit": 1}, "method": "One abrupt interface between two stoichiometric slabs in vacuum, at 0 K, with the film strained to the substrate. Indices are on the axes of each space group's standard setting. Each crystal was relaxed beforehand in r²SCAN+rVV10 in VASP. The learned potential PET-MAD ranked its faces and endings, and with D3 chose the arrangement, and but for magnetic metals and some other magnets set the film's thinning and inner displacements and each slab's far face, which DFT holds as they are. r²SCAN+rVV10 in our DFT code (PAW, 480 eV, dipole correction) relaxed up to 6 Å on each side of the interface, and the same atoms of each slab alone, for up to three pairs of endings. The values are those of the pair with the highest work of separation less the cost of its two cuts, which is the potential's less what the bare slabs gain in DFT. Band edges are those of the unstrained bulk crystals in HSE06, plus any spin–orbit shift from r²SCAN in VASP, lined up by the atoms' potentials in each slab's middle, and followed to the interface along any field there.", "check_against_measurements": {"summary": "The valence offsets were compared with published measurements on 103 pairs, whatever face was measured, and the conduction offsets on 40, many of them derived from measured gaps. They were 0.91 and 0.93 eV off (root mean square). Half of the valence offsets were within 0.38 eV, but 19 missed by over 1 eV, and the worst by 3.9 eV. Sorted afterwards, those with a face that is said to be made neutral by a partly filled plane, or with a warning of a field, did no better than predicting no change, and those with a gap of over 6 eV were about 1.2 eV off. The work and the dipole are unchecked. About a fifth of the library was added after this comparison: most of its magnets, ordered alloys and semimetals, every crystal of over 24 atoms, and those with Pr, Nd or a noble gas.", "properties": {"valence offset": {"bar": "missed, with a mean error in a change of 0.92 eV, against a bar of 0.35 and 1.76 for predicting no change", "least_change_taken_as_resolved": "0.95 eV"}, "conduction offset": {"bar": "missed, with a mean error in a change of 0.70 eV, against a bar of 0.35 and 1.42 for predicting no change", "least_change_taken_as_resolved": "0.95 eV"}}}, "warnings": ["Under this face, InGaAs₂'s ordered cell has planes with unlike shares of In and Ga, where a random alloy's are alike. So its bare levels and the values belong to this ordering and ending, and needn't be the alloy's.", "InGaAs₂ is a small ordered cell, which stands for a crystal whose mixed atoms are usually disordered. Its gap and band edges may differ from a random one's by a few tenths of an eV.", "Nothing tests how far the two crystals would react in time, or whether this interface could be grown. Other faces, endings or oxygen contents can give very different values."], "substrate": {"formula": "BN", "space_group": "P6_3/mmc", "lattice_lengths_A": [2.502, 2.502, 6.471], "face": "(0001)", "cells_in_the_ending": 1, "outer_planes_before_relaxing": "BN, BN at 3.2 Å", "on_the_relaxed_bare_face": "each element's outermost atom lies at a depth of 0.0 Å for B and 0.0 Å for N", "hse06_gap_eV": 5.52, "r2scan_rvv10_gap_without_spin_orbit_coupling_eV": 4.72, "spin_orbit_coupling_included": false, "bare_ionisation_energy_eV": 6.58, "bare_electron_affinity_eV": 1.07}, "film": {"formula": "InGaAs2", "space_group": "P-4m2", "lattice_lengths_A": [4.129, 4.129, 5.929], "face": "(100)", "cells_in_the_ending": 1, "outer_planes_before_relaxing": "InAs, GaAs at 2.1 Å", "on_the_relaxed_bare_face": "each element's outermost atom lies at a depth of 0.0 Å for As, 0.6 Å for In and 2.2 Å for Ga", "note": "The lattice lengths are the unstrained crystal's, and the bare levels the strained film's.", "hse06_gap_eV": 0.56, "r2scan_rvv10_gap_without_spin_orbit_coupling_eV": 0.33, "spin_orbit_coupling_included": true, "bare_ionisation_energy_eV": 4.97, "bare_electron_affinity_eV": 4.41}, "fit": "3 cells of InGaAs₂(100) on 14 of BN(0001), with [010] along [1-100], in 75.9 Å² and 240 atoms; the film is strained by +5.0% and −1.5% in the plane and −0.3% along its normal", "values": {"valence_offset_eV": 1.88, "conduction_offset_eV": -3.08, "work_of_separation_J_per_m2": 0.25, "shortest_distance_across_A": 3.41, "interface_dipole_eV": 0.26, "alignment": "straddling (type I), with the lower conduction edge in InGaAs₂ and the higher valence edge in InGaAs₂"}, "standard_errors": {"work_of_separation_J_per_m2": 0.02, "valence_offset_eV": 0.15, "conduction_offset_eV": 0.15, "interface_dipole_eV": 0.03, "shortest_distance_across_A": 0.05}, "definitions": {"valence_offset_eV": "The film's valence edge less the substrate's.", "conduction_offset_eV": "The film's conduction edge less the substrate's.", "work_of_separation_J_per_m2": "The energy to part the interface into two relaxed slabs, with the film still strained.", "shortest_distance_across_A": "The shortest distance between an atom of the substrate and one of the film.", "interface_dipole_eV": "How far joining raises the film's levels against the substrate's, from where a common vacuum level puts them.", "standard_errors": "Rough allowances for tied endings, a field in a slab, charge in r²SCAN's bands or a semimetal's gap on the k-mesh. They aren't statistical, and leave out the method's own error."}, "search": ["the learned potential PET-MAD, with D3's dispersion, relaxed 32 placings of 2 pairs of endings, and has a work of separation of 0.23 J/m² for this one", "BN ends, before relaxing and in one cell of its face, in BN, BN at 3.2 Å", "InGaAs₂ ends, before relaxing and in one cell of its face, in InAs, GaAs at 2.1 Å", "InGaAs₂'s indices are on its ordered cell's axes, and its (100) is the (110) face of its parent zincblende"], "other_endings": ["in the same DFT with InGaAs₂ ending in GaAs, InAs at 2.1 Å, which ranks 0.03 J/m² behind: valence offset +1.57 eV, conduction offset −3.39 eV, dipole +0.20 eV and work of separation 0.22 J/m², with a bare ionisation energy of 5.22 eV for InGaAs₂ and As–N nearest across (its joined cell's furthest atom, of Ga, moved 0.61 Å)", "another pair of endings ties with the first, in this ranking or in the potential's alone, so its values could have come first"], "bonding": "shortest distance across 3.41 Å (As–B, the film's atom first); contacts within 1.17 times their covalent radii and 0.7 Å of both atoms' shortest: none", "structure": {"cell_A": [[0.0, 4.334, 0.0], [-17.516, 0.0, 0.0], [0.0, 0.0, 57.6]], "symbols": "B N B N B N B N B N B N B N B N B N B N B N B N B N B N B N B N B N B N B N B N B N B N B N B N B N B N B N B N B N B N B N B N B N B N B N B N B N B N B N B N B N B N B N B N B N B N B N B N B N B N B N B N B N B N B N B N B N B N B N B N B N B N B N B N B N B N B N B N B N B N B N B N B N B N B N B N B N B N B N B N B N B N B N B N Ga As In As Ga As In As Ga As In As Ga As In As Ga As In As Ga As In As Ga As In As Ga As In As Ga As In As Ga As In As Ga As In As Ga As In As Ga As In As Ga As In As Ga As In As Ga As In As Ga As In As Ga As In As", "substrate_atoms": 168, "positions_from_the_learned_potential_A": [[-15.0, 1.44, 7.25], [-13.75, 0.72, 7.25], [-13.77, 0.71, 10.58], [-15.02, 1.44, 10.58], [-15.01, 1.44, 13.94], [-13.76, 0.72, 13.94], [-13.76, 0.72, 17.18], [-15.01, 1.44, 17.18], [-15.02, 1.46, 20.54], [-13.77, 0.73, 20.55], [-13.83, 0.75, 23.9], [-15.08, 1.48, 23.92], [-16.25, 3.61, 7.25], [-15.0, 2.89, 7.25], [-15.02, 2.88, 10.58], [-16.27, 3.6, 10.58], [-16.26, 3.61, 13.94], [-15.01, 2.89, 13.94], [-15.01, 2.89, 17.18], [-16.26, 3.61, 17.18], [-16.28, 3.63, 20.54], [-15.03, 2.9, 20.54], [-15.08, 2.92, 23.9], [-16.33, 3.64, 23.89], [-12.49, 1.44, 7.25], [-11.24, 0.72, 7.25], [-11.27, 0.71, 10.58], [-12.52, 1.44, 10.58], [-12.51, 1.44, 13.94], [-11.26, 0.72, 13.94], [-11.26, 0.72, 17.18], [-12.51, 1.44, 17.18], [-12.52, 1.46, 20.54], [-11.28, 0.73, 20.55], [-11.33, 0.76, 23.89], [-12.58, 1.48, 23.87], [-13.75, 3.61, 7.25], [-12.49, 2.89, 7.25], [-12.52, 2.88, 10.58], [-13.77, 3.6, 10.58], [-13.76, 3.61, 13.94], [-12.51, 2.89, 13.94], [-12.51, 2.89, 17.18], [-13.76, 3.61, 17.18], [-13.77, 3.63, 20.55], [-12.52, 2.9, 20.55], [-12.58, 2.92, 23.88], [-13.83, 3.64, 23.89], [-9.99, 1.44, 7.25], [-8.74, 0.72, 7.25], [-8.77, 0.71, 10.58], [-10.02, 1.44, 10.58], [-10.01, 1.44, 13.94], [-8.76, 0.72, 13.94], [-8.76, 0.72, 17.18], [-10.01, 1.44, 17.18], [-10.03, 1.46, 20.54], [-8.78, 0.73, 20.54], [-8.82, 0.76, 23.92], [-10.08, 1.48, 23.92], [-11.24, 3.61, 7.25], [-9.99, 2.89, 7.25], [-10.02, 2.88, 10.58], [-11.27, 3.6, 10.58], [-11.26, 3.61, 13.94], [-10.01, 2.89, 13.94], [-10.01, 2.89, 17.18], [-11.26, 3.61, 17.18], [-11.27, 3.62, 20.55], [-10.02, 2.9, 20.54], [-10.07, 2.93, 23.91], [-11.33, 3.65, 23.88], [-7.49, 1.44, 7.25], [-6.24, 0.72, 7.25], [-6.27, 0.71, 10.58], [-7.52, 1.44, 10.58], [-7.51, 1.44, 13.94], [-6.26, 0.72, 13.94], [-6.26, 0.72, 17.18], [-7.51, 1.44, 17.18], [-7.52, 1.46, 20.54], [-6.27, 0.73, 20.53], [-6.32, 0.75, 23.87], [-7.57, 1.48, 23.89], [-8.74, 3.61, 7.25], [-7.49, 2.89, 7.25], [-7.52, 2.88, 10.58], [-8.77, 3.6, 10.58], [-8.76, 3.61, 13.94], [-7.51, 2.89, 13.94], [-7.51, 2.89, 17.18], [-8.76, 3.61, 17.18], [-8.77, 3.62, 20.54], [-7.52, 2.9, 20.54], [-7.57, 2.92, 23.89], [-8.82, 3.65, 23.93], [-4.99, 1.44, 7.25], [-3.74, 0.72, 7.25], [-3.76, 0.71, 10.58], [-5.01, 1.44, 10.58], [-5.0, 1.44, 13.94], [-3.75, 0.72, 13.94], [-3.75, 0.72, 17.18], [-5.0, 1.44, 17.18], [-5.02, 1.45, 20.54], [-3.77, 0.73, 20.53], [-3.82, 0.75, 23.88], [-5.07, 1.48, 23.87], [-6.24, 3.61, 7.25], [-4.99, 2.89, 7.25], [-5.01, 2.88, 10.58], [-6.27, 3.6, 10.58], [-6.26, 3.61, 13.94], [-5.0, 2.89, 13.94], [-5.0, 2.89, 17.18], [-6.26, 3.61, 17.18], [-6.27, 3.62, 20.54], [-5.02, 2.9, 20.53], [-5.07, 2.92, 23.86], [-6.32, 3.64, 23.85], [-2.49, 1.44, 7.25], [-1.23, 0.72, 7.25], [-1.26, 0.71, 10.58], [-2.51, 1.44, 10.58], [-2.5, 1.44, 13.94], [-1.25, 0.72, 13.94], [-1.25, 0.72, 17.18], [-2.5, 1.44, 17.18], [-2.52, 1.46, 20.53], [-1.26, 0.73, 20.53], [-1.31, 0.75, 23.86], [-2.57, 1.48, 23.87], [-3.74, 3.61, 7.25], [-2.49, 2.89, 7.25], [-2.51, 2.88, 10.58], [-3.76, 3.6, 10.58], [-3.75, 3.61, 13.94], [-2.5, 2.89, 13.94], [-2.5, 2.89, 17.18], [-3.75, 3.61, 17.18], [-3.77, 3.62, 20.54], [-2.51, 2.9, 20.53], [-2.56, 2.92, 23.87], [-3.82, 3.64, 23.88], [-17.5, 1.44, 7.25], [-16.25, 0.72, 7.25], [-16.27, 0.71, 10.58], [-0.01, 1.44, 10.58], [0.0, 1.44, 13.94], [-16.26, 0.72, 13.94], [-16.26, 0.72, 17.18], [0.0, 1.44, 17.18], [-0.01, 1.45, 20.54], [-16.28, 0.74, 20.54], [-16.33, 0.76, 23.88], [-0.06, 1.48, 23.85], [-1.23, 3.61, 7.25], [-17.5, 2.89, 7.25], [-0.01, 2.88, 10.58], [-1.26, 3.6, 10.58], [-1.25, 3.61, 13.94], [0.0, 2.89, 13.94], [0.0, 2.89, 17.18], [-1.25, 3.61, 17.18], [-1.26, 3.62, 20.54], [-0.01, 2.9, 20.53], [-0.07, 2.92, 23.86], [-1.32, 3.64, 23.84], [-7.78, 0.26, 49.61], [-8.85, 2.43, 50.35], [-10.29, 2.43, 48.12], [-5.99, 0.26, 47.95], [-7.4, 0.27, 45.91], [-8.73, 2.44, 45.96], [-10.32, 2.43, 43.87], [-6.0, 0.26, 43.87], [-7.39, 0.28, 41.82], [-8.7, 2.45, 41.82], [-10.32, 2.43, 39.76], [-6.0, 0.26, 39.76], [-7.39, 0.28, 37.7], [-8.7, 2.45, 37.7], [-10.32, 2.43, 35.64], [-6.0, 0.26, 35.64], [-7.39, 0.28, 33.58], [-8.7, 2.45, 33.58], [-10.32, 2.44, 31.53], [-6.02, 0.28, 31.52], [-7.35, 0.28, 29.42], [-8.67, 2.44, 29.44], [-10.69, 2.42, 27.81], [-6.21, 0.28, 27.24], [-1.94, 0.26, 49.61], [-3.01, 2.43, 50.35], [-4.45, 2.43, 48.12], [-0.15, 0.26, 47.95], [-1.56, 0.27, 45.91], [-2.89, 2.44, 45.96], [-4.48, 2.43, 43.87], [-0.17, 0.26, 43.87], [-1.55, 0.28, 41.82], [-2.86, 2.45, 41.82], [-4.48, 2.43, 39.76], [-0.17, 0.26, 39.76], [-1.55, 0.28, 37.7], [-2.86, 2.45, 37.7], [-4.48, 2.43, 35.64], [-0.17, 0.26, 35.64], [-1.55, 0.28, 33.58], [-2.86, 2.45, 33.58], [-4.48, 2.44, 31.53], [-0.18, 0.28, 31.52], [-1.51, 0.28, 29.42], [-2.84, 2.45, 29.43], [-4.87, 2.45, 27.81], [-0.36, 0.28, 27.24], [-13.62, 0.26, 49.61], [-14.68, 2.43, 50.35], [-16.13, 2.43, 48.12], [-11.83, 0.26, 47.95], [-13.24, 0.27, 45.91], [-14.57, 2.44, 45.96], [-16.15, 2.43, 43.87], [-11.84, 0.26, 43.87], [-13.22, 0.28, 41.82], [-14.54, 2.45, 41.82], [-16.15, 2.43, 39.76], [-11.84, 0.26, 39.76], [-13.22, 0.28, 37.7], [-14.54, 2.45, 37.7], [-16.15, 2.43, 35.64], [-11.84, 0.26, 35.64], [-13.22, 0.28, 33.58], [-14.54, 2.45, 33.58], [-16.16, 2.45, 31.53], [-11.86, 0.28, 31.52], [-13.18, 0.27, 29.42], [-14.51, 2.44, 29.44], [-16.53, 2.44, 27.81], [-12.04, 0.25, 27.25]], "relaxed_positions_A": [[-15.0, 1.44, 7.25], [-13.75, 0.72, 7.25], [-13.77, 0.71, 10.58], [-15.02, 1.44, 10.58], [-15.01, 1.44, 13.94], [-13.76, 0.72, 13.94], [-13.76, 0.72, 17.18], [-15.01, 1.44, 17.18], [-15.03, 1.45, 20.51], [-13.78, 0.73, 20.51], [-13.81, 0.75, 23.84], [-15.07, 1.47, 23.86], [-16.25, 3.61, 7.25], [-15.0, 2.89, 7.25], [-15.02, 2.88, 10.58], [-16.27, 3.6, 10.58], [-16.26, 3.61, 13.94], [-15.01, 2.89, 13.94], [-15.01, 2.89, 17.18], [-16.26, 3.61, 17.18], [-16.28, 3.62, 20.51], [-15.03, 2.9, 20.51], [-15.06, 2.92, 23.84], [-16.32, 3.64, 23.84], [-12.49, 1.44, 7.25], [-11.24, 0.72, 7.25], [-11.27, 0.71, 10.58], [-12.52, 1.44, 10.58], [-12.51, 1.44, 13.94], [-11.26, 0.72, 13.94], [-11.26, 0.72, 17.18], [-12.51, 1.44, 17.18], [-12.53, 1.45, 20.51], [-11.28, 0.73, 20.51], [-11.31, 0.75, 23.83], [-12.56, 1.48, 23.82], [-13.75, 3.61, 7.25], [-12.49, 2.89, 7.25], [-12.52, 2.88, 10.58], [-13.77, 3.6, 10.58], [-13.76, 3.61, 13.94], [-12.51, 2.89, 13.94], [-12.51, 2.89, 17.18], [-13.76, 3.61, 17.18], [-13.78, 3.62, 20.51], [-12.53, 2.9, 20.51], [-12.56, 2.92, 23.82], [-13.81, 3.64, 23.83], [-9.99, 1.44, 7.25], [-8.74, 0.72, 7.25], [-8.77, 0.71, 10.58], [-10.02, 1.44, 10.58], [-10.01, 1.44, 13.94], [-8.76, 0.72, 13.94], [-8.76, 0.72, 17.18], [-10.01, 1.44, 17.18], [-10.03, 1.45, 20.51], [-8.77, 0.73, 20.51], [-8.81, 0.75, 23.85], [-10.06, 1.47, 23.86], [-11.24, 3.61, 7.25], [-9.99, 2.89, 7.25], [-10.02, 2.88, 10.58], [-11.27, 3.6, 10.58], [-11.26, 3.61, 13.94], [-10.01, 2.89, 13.94], [-10.01, 2.89, 17.18], [-11.26, 3.61, 17.18], [-11.28, 3.62, 20.51], [-10.03, 2.9, 20.51], [-10.06, 2.92, 23.84], [-11.31, 3.64, 23.82], [-7.49, 1.44, 7.25], [-6.24, 0.72, 7.25], [-6.27, 0.71, 10.58], [-7.52, 1.44, 10.58], [-7.51, 1.44, 13.94], [-6.26, 0.72, 13.94], [-6.26, 0.72, 17.18], [-7.51, 1.44, 17.18], [-7.52, 1.45, 20.51], [-6.27, 0.73, 20.51], [-6.31, 0.75, 23.82], [-7.56, 1.47, 23.83], [-8.74, 3.61, 7.25], [-7.49, 2.89, 7.25], [-7.52, 2.88, 10.58], [-8.77, 3.6, 10.58], [-8.76, 3.61, 13.94], [-7.51, 2.89, 13.94], [-7.51, 2.89, 17.18], [-8.76, 3.61, 17.18], [-8.78, 3.62, 20.51], [-7.52, 2.9, 20.51], [-7.56, 2.92, 23.83], [-8.81, 3.64, 23.85], [-4.99, 1.44, 7.25], [-3.74, 0.72, 7.25], [-3.76, 0.71, 10.58], [-5.01, 1.44, 10.58], [-5.0, 1.44, 13.94], [-3.75, 0.72, 13.94], [-3.75, 0.72, 17.18], [-5.0, 1.44, 17.18], [-5.02, 1.45, 20.51], [-3.77, 0.73, 20.51], [-3.8, 0.75, 23.84], [-5.06, 1.47, 23.83], [-6.24, 3.61, 7.25], [-4.99, 2.89, 7.25], [-5.01, 2.88, 10.58], [-6.27, 3.6, 10.58], [-6.26, 3.61, 13.94], [-5.0, 2.89, 13.94], [-5.0, 2.89, 17.18], [-6.26, 3.61, 17.18], [-6.28, 3.62, 20.51], [-5.02, 2.9, 20.51], [-5.06, 2.92, 23.82], [-6.31, 3.64, 23.8], [-2.49, 1.44, 7.25], [-1.23, 0.72, 7.25], [-1.26, 0.71, 10.58], [-2.51, 1.44, 10.58], [-2.5, 1.44, 13.94], [-1.25, 0.72, 13.94], [-1.25, 0.72, 17.18], [-2.5, 1.44, 17.18], [-2.52, 1.45, 20.51], [-1.27, 0.73, 20.5], [-1.3, 0.75, 23.82], [-2.55, 1.47, 23.84], [-3.74, 3.61, 7.25], [-2.49, 2.89, 7.25], [-2.51, 2.88, 10.58], [-3.76, 3.6, 10.58], [-3.75, 3.61, 13.94], [-2.5, 2.89, 13.94], [-2.5, 2.89, 17.18], [-3.75, 3.61, 17.18], [-3.77, 3.62, 20.5], [-2.52, 2.9, 20.5], [-2.55, 2.92, 23.83], [-3.8, 3.64, 23.84], [-17.5, 1.44, 7.25], [-16.25, 0.72, 7.25], [-16.27, 0.71, 10.58], [-0.01, 1.44, 10.58], [0.0, 1.44, 13.94], [-16.26, 0.72, 13.94], [-16.26, 0.72, 17.18], [0.0, 1.44, 17.18], [-0.02, 1.45, 20.51], [-16.28, 0.73, 20.51], [-16.32, 0.75, 23.83], [-0.05, 1.47, 23.81], [-1.23, 3.61, 7.25], [-17.5, 2.89, 7.25], [-0.01, 2.88, 10.58], [-1.26, 3.6, 10.58], [-1.25, 3.61, 13.94], [0.0, 2.89, 13.94], [0.0, 2.89, 17.18], [-1.25, 3.61, 17.18], [-1.27, 3.62, 20.51], [-0.02, 2.9, 20.51], [-0.05, 2.92, 23.81], [-1.3, 3.64, 23.8], [-7.76, 0.25, 49.55], [-8.82, 2.42, 50.29], [-10.27, 2.42, 48.06], [-5.97, 0.25, 47.89], [-7.38, 0.26, 45.85], [-8.71, 2.42, 45.91], [-10.29, 2.42, 43.82], [-5.98, 0.25, 43.82], [-7.36, 0.27, 41.76], [-8.68, 2.44, 41.76], [-10.29, 2.42, 39.7], [-5.98, 0.25, 39.7], [-7.36, 0.27, 37.64], [-8.68, 2.44, 37.64], [-10.29, 2.42, 35.58], [-5.98, 0.25, 35.58], [-7.36, 0.27, 33.52], [-8.68, 2.44, 33.52], [-10.29, 2.43, 31.46], [-5.99, 0.27, 31.47], [-7.33, 0.26, 29.38], [-8.65, 2.43, 29.38], [-10.68, 2.42, 27.75], [-6.2, 0.27, 27.2], [-1.92, 0.25, 49.55], [-2.98, 2.42, 50.29], [-4.43, 2.42, 48.06], [-0.13, 0.25, 47.89], [-1.54, 0.26, 45.85], [-2.87, 2.42, 45.91], [-4.45, 2.42, 43.82], [-0.14, 0.25, 43.82], [-1.52, 0.27, 41.76], [-2.84, 2.44, 41.76], [-4.45, 2.42, 39.7], [-0.14, 0.25, 39.7], [-1.52, 0.27, 37.64], [-2.84, 2.44, 37.64], [-4.45, 2.42, 35.58], [-0.14, 0.25, 35.58], [-1.52, 0.27, 33.52], [-2.84, 2.44, 33.52], [-4.45, 2.43, 31.46], [-0.15, 0.27, 31.47], [-1.49, 0.27, 29.38], [-2.82, 2.44, 29.37], [-4.85, 2.44, 27.75], [-0.36, 0.27, 27.2], [-13.6, 0.25, 49.55], [-14.66, 2.42, 50.29], [-16.11, 2.42, 48.06], [-11.81, 0.25, 47.89], [-13.22, 0.26, 45.85], [-14.54, 2.42, 45.91], [-16.13, 2.42, 43.82], [-11.82, 0.25, 43.82], [-13.2, 0.27, 41.76], [-14.52, 2.44, 41.76], [-16.13, 2.42, 39.7], [-11.82, 0.25, 39.7], [-13.2, 0.27, 37.64], [-14.52, 2.44, 37.64], [-16.13, 2.42, 35.58], [-11.82, 0.25, 35.58], [-13.2, 0.27, 33.52], [-14.52, 2.44, 33.52], [-16.13, 2.43, 31.46], [-11.83, 0.26, 31.47], [-13.16, 0.26, 29.38], [-14.49, 2.43, 29.38], [-16.52, 2.44, 27.76], [-12.04, 0.25, 27.2]], "largest_force_eV_per_A": 0.053}, "run_times": ["structure search with the learned potential PET-MAD and D3 (240 atoms): 829 s on 16 vCPUs (AMD EPYC).", "r²SCAN+rVV10 potentials and edges of a bulk crystal in our DFT code, 2 runs (4 atoms): 3 to 6 s each on 16 vCPUs (AMD EPYC).", "HSE06 band edges of a bulk crystal in our DFT code, 2 runs (4 atoms): 4 to 7 s each on 16 vCPUs (AMD EPYC).", "r²SCAN+rVV10 relaxation of a slab in our DFT code, 5 runs (72 to 240 atoms): 45 to 1,562 s each on 16 vCPUs (AMD EPYC, Intel Xeon).", "r²SCAN+rVV10 single point of a slab in our DFT code, 5 runs (72 to 240 atoms): 84 to 1,137 s each on 16 vCPUs (Intel Xeon)."]}